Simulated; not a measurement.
{"series": "Adsorption of C4F8 on bixbyite In₂O₃(111)", "what_changes": "how the surface is ended", "about": "These values are gathered from the members' own records, and the series may have further members that aren't given here. A pair of members is compared in the methods that have both. The methods disagree on it if two put it in opposite orders, each by more than any stated margin, and it's otherwise too close to tell if one is within that margin. Signs are counted likewise. A percentage is null where the mean size is within the margin. Agreement between methods doesn't show that they're right.", "quantities": [{"quantity": "adsorption energy, in eV", "methods_and_checks": ["Plane-wave PAW DFT, with one adsorbate in a periodic slab's cell. A learned potential proposed the poses, r²SCAN+rVV10 relaxed the best, and the other functionals took its lowest structure, which they relaxed again on metals and left as it was elsewhere, so another form may be lower in them. Each value is for the lowest structure found in which the adsorbate stays whole, counted from the clean slab and the free adsorbate, and is negative for binding. A member that reacted in every start, or in effect in its lowest structure, is missing. Reactions weren't searched for and no barrier was calculated, so a member with no remark on a lower product may be only metastable too. Members can also differ in their cell, as each one's coverage shows, and unlike surfaces in their slab's thickness and in how fully they're ended."], "members": [{"member": "bare bixbyite In₂O₃(111)", "note": "0.6 per nm²; no bond to the surface; its class is unchecked against measurements", "r²SCAN+rVV10": -0.63, "rev-vdW-DF2": -0.37, "RPBE-D3": -0.26, "HSE06-D3": -0.47, "ωB97M-V": -0.62}, {"member": "fluorinated bixbyite In₂O₃(111), with 3.4 bridging F per nm²", "note": "0.6 per nm²; F partly bonded to the surface's In at 2.63 Å; its class is unchecked against measurements", "r²SCAN+rVV10": -0.61, "rev-vdW-DF2": -0.35, "RPBE-D3": -0.21, "HSE06-D3": -0.42, "ωB97M-V": -0.59}, {"member": "hydroxylated bixbyite In₂O₃(111), with 3.4 bridging OH per nm²", "note": "0.6 per nm²; no bond to the surface; its class is unchecked against measurements", "r²SCAN+rVV10": -0.55, "rev-vdW-DF2": -0.36, "RPBE-D3": -0.31, "HSE06-D3": -0.42, "ωB97M-V": -0.54}], "agreement": {"margin": 0.05, "all methods": {"on_each_member's_sign": {"agree": 3, "disagree": 0}, "on_each_pair's_order": {"agree": 0, "disagree": 1, "too_close_to_tell": 2}}, "rev-vdW-DF2 against r²SCAN+rVV10": {"on_each_member's_sign": {"agree": 3, "disagree": 0}, "on_each_pair's_order": {"agree": 0, "disagree": 0, "too_close_to_tell": 3}, "mean_difference": 0.237, "mean_absolute_difference_as_percent_of_the_mean_size": 39.7, "mean_absolute_difference_in_changes_between_members_as_percent_of_their_mean_size": 87.5}, "RPBE-D3 against r²SCAN+rVV10": {"on_each_member's_sign": {"agree": 3, "disagree": 0}, "on_each_pair's_order": {"agree": 0, "disagree": 1, "too_close_to_tell": 2}, "mean_difference": 0.337, "mean_absolute_difference_as_percent_of_the_mean_size": 56.4, "mean_absolute_difference_in_changes_between_members_as_percent_of_their_mean_size": 200.0}, "HSE06-D3 against r²SCAN+rVV10": {"on_each_member's_sign": {"agree": 3, "disagree": 0}, "on_each_pair's_order": {"agree": 0, "disagree": 0, "too_close_to_tell": 3}, "mean_difference": 0.16, "mean_absolute_difference_as_percent_of_the_mean_size": 26.8, "mean_absolute_difference_in_changes_between_members_as_percent_of_their_mean_size": 75.0}, "ωB97M-V against r²SCAN+rVV10": {"on_each_member's_sign": {"agree": 3, "disagree": 0}, "on_each_pair's_order": {"agree": 1, "disagree": 0, "too_close_to_tell": 2}, "mean_difference": 0.0133, "mean_absolute_difference_as_percent_of_the_mean_size": 2.2, "mean_absolute_difference_in_changes_between_members_as_percent_of_their_mean_size": 12.5}}}]}